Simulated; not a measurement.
{"solid": "MoO2I2", "about": "A crystal that was tested as a rival to conductors in their atomic layer deposition. It may be unstable, or no solid at these temperatures. It was relaxed from a database's structure, with no shaking. At least one start is another compound's, with an element replaced. This structure is hypothetical. No other forms were searched, so this needn't be the lowest or the usual one.", "method": "Plane-wave PAW DFT, with no Hubbard U or spin–orbit coupling. rev-vdW-DF2 made the structures, and the other functionals are single points on those. Each energy had a search for lower electronic states, and is extrapolated to no smearing. optB88-vdW is close kin to rev-vdW-DF2, so their agreement shows little, and RPBE has no dispersion, which leaves layered and molecular crystals strained or unbound. Every functional's thermal terms come from rev-vdW-DF2's harmonic phonons (by phonopy), at a fixed volume, with no electronic, magnetic or configurational entropy. Melting, sublimation and other changes of phase are ignored.", "lab_check": "This sort of solid hasn't been checked against measurements here.", "formation_in_eV_an_atom": {"from": "solid Mo and O₂ as an ideal gas at 1 bar and I₂ as an ideal gas at 1 bar", "static_energy": {"rev-vdW-DF2": -1.366, "r²SCAN+rVV10": -1.4, "optB88-vdW": -1.454, "RPBE": -1.046}, "agreement_on_that": "The methods agree on the sign, and range over 0.41 eV an atom, or 31% of their mean.", "enthalpy_at_298_K": {"rev-vdW-DF2": -1.352, "r²SCAN+rVV10": -1.385, "optB88-vdW": -1.439, "RPBE": -1.031}, "free_energy_at_200_°C": {"rev-vdW-DF2": -1.028, "r²SCAN+rVV10": -1.062, "optB88-vdW": -1.115, "RPBE": -0.707}, "free_energy_at_300_°C": {"rev-vdW-DF2": -0.962, "r²SCAN+rVV10": -0.995, "optB88-vdW": -1.049, "RPBE": -0.641}, "free_energy_at_400_°C": {"rev-vdW-DF2": -0.896, "r²SCAN+rVV10": -0.93, "optB88-vdW": -0.983, "RPBE": -0.576}}, "in_rev-vdW-DF2": {"space_group": "C2/c (15)", "volume_in_Å³_an_atom": 24.95, "shortest_distances_in_Å": {"I–Mo": 2.724, "I–O": 3.296, "Mo–O": 1.758, "O–O": 2.655}, "structure": {"cell": {"a_Å": 3.903, "b_Å": 7.484, "c_Å": 8.959, "alpha": 102.041, "beta": 102.581, "gamma": 90.0}, "fractional_positions": "Mo 0.9332 0.2500 0.0000; Mo 0.0668 0.7500 0.0000; I 0.1628 0.8293 0.3176; I 0.1549 0.3293 0.3176; I 0.8451 0.6707 0.6824; I 0.8372 0.1707 0.6824; O 0.5173 0.7500 0.0000; O 0.4827 0.2500 0.0000; O 0.0000 0.0000 0.0000; O 0.0000 0.5000 0.0000"}, "phonons": {"atoms_in_the_supercell": 30, "highest_in_cm⁻¹_with_no_LO–TO_splitting": 913, "zero_point_energy_in_eV_an_atom": 0.047, "entropy_at_298_K_in_J/K_a_mole_of_formula_units": 162.7}}, "doubts": ["Some of these results are doubtful; see the notes after them."], "notes_on_the_results": {"doubts": ["0.9% of its modes are imaginary, down to 114i cm⁻¹, so either this structure would distort or the supercell or its k-mesh is too small. They count as 50 cm⁻¹, which makes its entropy doubtful.", "The phonons' undisplaced supercell has forces of up to 0.10 eV/Å, so its k-mesh is too coarse or its electronic state is another, and its thermal terms are doubtful."]}, "run_times": ["rev-vdW-DF2 relaxation of a crystal (10 atoms): 21 s on 16 vCPUs (AMD EPYC).", "rev-vdW-DF2 single point, with a search for lower electronic states (10 atoms): 67 s on 16 vCPUs (Intel Xeon).", "r²SCAN+rVV10 single point, with a search for lower electronic states (10 atoms): 283 s on 16 vCPUs (Intel Xeon).", "optB88-vdW single point, with a search for lower electronic states (10 atoms): 167 s on 16 vCPUs (Intel Xeon).", "RPBE single point, with a search for lower electronic states (10 atoms): 27 s on 16 vCPUs (AMD EPYC).", "rev-vdW-DF2 forces for phonopy's finite displacements, in the DFT code (30 atoms): 220 s on 16 vCPUs (AMD EPYC)."]}